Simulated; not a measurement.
{"series": "Single impacts of Kr at 25 eV on bare monoclinic HfO₂(-111), along the normal", "what_changes": "the aim", "about": "These values are gathered from the members' own records, and the series may have further members that aren't given here. A pair of members is compared in the methods that have both. The methods disagree on it if two put it in opposite orders, each by more than any stated margin, and it's otherwise too close to tell if one is within that margin. Signs are counted likewise. A percentage is null where the mean size is within the margin. Agreement between methods doesn't show that they're right.", "quantities": [{"quantity": "the share of its energy that the projectile takes away, in %", "methods_and_checks": ["Each value is from one trajectory of a neutral atom into a slab at rest, by Born–Oppenheimer dynamics in VASP in the functional that is named. It hasn't been checked against measurements. The periodic cells are small, which can change what leaves and the damage. Such cells were tested against much larger ones with Ar, on a learned potential. Where either cell lost an atom off its top, both lost as many in about 70%. The counts of broken bonds differed by 28% of their mean. Bonds are judged by distance."], "members": [{"member": "a point 0.1 Å from the highest Hf atom", "note": "In r²SCAN: The Kr is reflected, and keeps 5.41 eV (21.6% of its energy). Nothing else leaves within 625 fs. No bond is left broken or new. Its own record lists a doubt.", "r²SCAN": 21.6}, {"member": "point 1 of an evenly scattered sequence", "note": "In r²SCAN: The Kr is reflected, and keeps 3.46 eV (13.8% of its energy). Nothing else leaves within 340 fs. No bond is left broken or new.", "r²SCAN": 13.8}]}, {"quantity": "the projectile's greatest depth beneath the host's highest atom, in Å", "methods_and_checks": ["Each value is from one trajectory of a neutral atom into a slab at rest, by Born–Oppenheimer dynamics in VASP in the functional that is named. It hasn't been checked against measurements."], "members": [{"member": "a point 0.1 Å from the highest Hf atom", "note": "Its own record lists a doubt.", "r²SCAN": -0.68}, {"member": "point 1 of an evenly scattered sequence", "r²SCAN": 0.69}]}, {"quantity": "the greatest kinetic energy of any of the slab's atoms, in eV", "methods_and_checks": ["Each value is from one trajectory of a neutral atom into a slab at rest, by Born–Oppenheimer dynamics in VASP in the functional that is named. It hasn't been checked against measurements."], "members": [{"member": "a point 0.1 Å from the highest Hf atom", "note": "Its own record lists a doubt.", "r²SCAN": 14.47}, {"member": "point 1 of an evenly scattered sequence", "r²SCAN": 4.75}]}, {"quantity": "the potential energy at the step with the greatest force on the projectile, in eV", "methods_and_checks": ["Single points in VASP on structures from one r²SCAN trajectory for each member, counted from the slab at rest and the projectile far away. All the methods share those structures, and what an impact leaves is partly chance, so their agreement doesn't make a jump between members a trend. No such energy has been checked against a measurement."], "members": [{"member": "a point 0.1 Å from the highest Hf atom", "note": "Its own record lists a doubt.", "r²SCAN": 18.14, "r²SCAN+rVV10": 17.93, "PBEsol": 17.37, "RPBE": 19.02}, {"member": "point 1 of an evenly scattered sequence", "r²SCAN": 12.32, "r²SCAN+rVV10": 12.03, "PBEsol": 11.43, "RPBE": 13.2}], "agreement": {"margin": 0.2, "all methods": {"on_each_member's_sign": {"agree": 2, "disagree": 0}, "on_each_pair's_order": {"agree": 1, "disagree": 0}}, "r²SCAN+rVV10 against r²SCAN": {"on_each_member's_sign": {"agree": 2, "disagree": 0}, "on_each_pair's_order": {"agree": 1, "disagree": 0}, "mean_difference": -0.25, "mean_absolute_difference_as_percent_of_the_mean_size": 1.6, "mean_absolute_difference_in_changes_between_members_as_percent_of_their_mean_size": 1.4}, "PBEsol against r²SCAN": {"on_each_member's_sign": {"agree": 2, "disagree": 0}, "on_each_pair's_order": {"agree": 1, "disagree": 0}, "mean_difference": -0.83, "mean_absolute_difference_as_percent_of_the_mean_size": 5.4, "mean_absolute_difference_in_changes_between_members_as_percent_of_their_mean_size": 2.1}, "RPBE against r²SCAN": {"on_each_member's_sign": {"agree": 2, "disagree": 0}, "on_each_pair's_order": {"agree": 1, "disagree": 0}, "mean_difference": 0.88, "mean_absolute_difference_as_percent_of_the_mean_size": 5.8, "mean_absolute_difference_in_changes_between_members_as_percent_of_their_mean_size": 0.0}}}]}